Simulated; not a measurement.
{"material": "LaCu2", "structure_type": "space group P6/mmm", "space_group": "P6/mmm (191)", "method": "Plane-wave PAW DFT, on a perfect, fully ordered crystal. r²SCAN, PBEsol and RPBE each relaxed it at 0 K within its space group, and searched its primitive cell for a lower electronic or magnetic state. Each keeps its own lattice. The main method is r²SCAN, whose lattice and moments any further method takes, with no such search. Spin–orbit coupling is left out unless it's named. The values are thermal means at 295 K over the interpolated bands' Fermi surface, of both spins. ρλ is the resistivity times the mean free path if every state has the same path, and at equal specularity and reflection a lower one usually means that walls and grain boundaries cost less. Its mean is that of the mean conductivity. The ballistic conductance is per area of the named plane. Sheets are counted in the double-zone scheme where the space group sticks bands together. These values have no lab check of their own.", "conventional_cell_by_method": {"r²SCAN": {"a_A": 4.2993, "c_A": 3.8693}, "PBEsol": {"a_A": 4.2682, "c_A": 3.7694}, "RPBE": {"a_A": 4.396, "c_A": 3.9063}}, "primitive_cell_in_r²SCAN": {"vectors_A": [[4.2993, 0.0, 0.0], [-2.1496, 3.7233, 0.0], [0.0, 0.0, 3.8693]], "fractional_sites": [["La", 0.0, 0.0, 0.0], ["Cu", 0.3333, 0.6667, 0.5], ["Cu", 0.6667, 0.3333, 0.5]]}, "by_method": {"r²SCAN": {"rho_lambda_1e-16_ohm_m2": {"along a": 9.96, "along c": 15.7, "mean": 11.3}, "ballistic_conductance_1e15_S_m2": {"(0001)": 0.508, "(10-10)": 0.692, "(11-20)": 0.717, "(10-11)": 0.647, "mean over all planes": 0.662}, "area_of_both_spins_per_A2": 27.0, "mean_speed_1e5_m_s": 6.38, "states_per_eV_and_atom": 0.569}, "PBEsol": {"rho_lambda_1e-16_ohm_m2": {"along a": 9.58, "along c": 15.6, "mean": 11.0}, "ballistic_conductance_1e15_S_m2": {"(0001)": 0.514, "(10-10)": 0.717, "(11-20)": 0.743, "(10-11)": 0.663, "mean over all planes": 0.682}, "area_of_both_spins_per_A2": 27.8, "mean_speed_1e5_m_s": 6.15, "states_per_eV_and_atom": 0.585}, "RPBE": {"rho_lambda_1e-16_ohm_m2": {"along a": 10.3, "along c": 16.7, "mean": 11.8}, "ballistic_conductance_1e15_S_m2": {"(0001)": 0.474, "(10-10)": 0.669, "(11-20)": 0.694, "(10-11)": 0.62, "mean over all planes": 0.637}, "area_of_both_spins_per_A2": 26.0, "mean_speed_1e5_m_s": 5.8, "states_per_eV_and_atom": 0.638}, "r²SCAN with spin–orbit coupling": {"rho_lambda_1e-16_ohm_m2": {"along a": 10.0, "along c": 15.6, "mean": 11.4}, "ballistic_conductance_1e15_S_m2": {"(0001)": 0.508, "(10-10)": 0.688, "(11-20)": 0.713, "(10-11)": 0.644, "mean over all planes": 0.659}, "area_of_both_spins_per_A2": 26.9, "mean_speed_1e5_m_s": 6.35, "states_per_eV_and_atom": 0.57}, "LAK": {"rho_lambda_1e-16_ohm_m2": {"along a": 10.1, "along c": 15.7, "mean": 11.4}, "ballistic_conductance_1e15_S_m2": {"(0001)": 0.504, "(10-10)": 0.686, "(11-20)": 0.71, "(10-11)": 0.642, "mean over all planes": 0.656}, "area_of_both_spins_per_A2": 26.8, "mean_speed_1e5_m_s": 6.4, "states_per_eV_and_atom": 0.562}, "TASK": {"rho_lambda_1e-16_ohm_m2": {"along a": 10.1, "along c": 15.3, "mean": 11.3}, "ballistic_conductance_1e15_S_m2": {"(0001)": 0.515, "(10-10)": 0.687, "(11-20)": 0.713, "(10-11)": 0.647, "mean over all planes": 0.661}, "area_of_both_spins_per_A2": 26.9, "mean_speed_1e5_m_s": 6.82, "states_per_eV_and_atom": 0.532}, "HSE06": {"rho_lambda_1e-16_ohm_m2": {"along a": 10.0, "along c": 16.2, "mean": 11.5}, "ballistic_conductance_1e15_S_m2": {"(0001)": 0.489, "(10-10)": 0.686, "(11-20)": 0.71, "(10-11)": 0.639, "mean over all planes": 0.653}, "area_of_both_spins_per_A2": 26.6, "mean_speed_1e5_m_s": 7.31, "states_per_eV_and_atom": 0.49}}, "mean_rho_lambda": {"range_across_methods_as_percent_of_their_mean": 6.8, "over_copper's_in_the_same_functional": {"r²SCAN": 1.72, "PBEsol": 1.69, "RPBE": 1.7, "r²SCAN with spin–orbit coupling": 1.73, "LAK": 1.73, "TASK": 1.73, "HSE06": 1.74}}, "sheets_in_r²SCAN_at_0_K_with_at_least_1_percent_of_the_area": [{"copies": 1, "form": "open", "percent_of_the_area": 63.0, "mean_speed_1e5_m_s": 6.49}, {"copies": 1, "form": "closed, around holes", "percent_of_the_area": 10.0, "mean_speed_1e5_m_s": 6.05}, {"copies": 2, "form": "closed, around holes", "percent_of_the_area": 14.0, "mean_speed_1e5_m_s": 4.68}, {"copies": 3, "form": "closed, around electrons", "percent_of_the_area": 12.0, "mean_speed_1e5_m_s": 7.94}], "percent_of_the_projected_states_within_0.1_eV_of_the_Fermi_level_in_r²SCAN": {"La s": 10, "La p": 1, "La d": 54, "La f": 6, "Cu s": 8, "Cu p": 12, "Cu d": 9}, "run_times": ["r²SCAN relaxation of the crystal, with a search for lower electronic states, in the DFT code (3 atoms): 193 s on 32 vCPUs (AMD EPYC 9755).", "PBEsol relaxation of the crystal, with a search for lower electronic states, in the DFT code (3 atoms): 66 s on 32 vCPUs (AMD EPYC 9755).", "RPBE relaxation of the crystal, with a search for lower electronic states, in the DFT code (3 atoms): 28 s on 32 vCPUs (Intel Xeon).", "r²SCAN Fermi surface, in the DFT code (3 atoms): 9 s on 16 vCPUs (AMD EPYC).", "PBEsol Fermi surface, in the DFT code (3 atoms): 8 s on 16 vCPUs (Intel Xeon 6975P-C).", "RPBE Fermi surface, in the DFT code (3 atoms): 8 s on 16 vCPUs (Intel Xeon 6975P-C).", "r²SCAN with spin–orbit coupling Fermi surface, in the DFT code (3 atoms): 15 s on 16 vCPUs (AMD EPYC).", "LAK Fermi surface, in the DFT code (3 atoms): 21 s on 16 vCPUs (Intel Xeon).", "TASK Fermi surface, in the DFT code (3 atoms): 15 s on 16 vCPUs (Intel Xeon).", "HSE06 Fermi surface, in the DFT code (3 atoms): 24 s on 16 vCPUs (Intel Xeon 6975P-C)."]}